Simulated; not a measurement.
{"material": "P4₂/mnm ZnF₂(101) on R-3 MgPSe₃(0001)", "family": "junctions of semiconductors and insulators", "design": {"substrate": "MgPSe3", "film": "ZnF2", "fit": 1}, "method": "One abrupt interface between two stoichiometric slabs in vacuum, at 0 K, with the film strained to the substrate. Indices are on the axes of each space group's standard setting. Each crystal was relaxed beforehand in r²SCAN+rVV10 in VASP. The learned potential PET-MAD ranked its faces and endings, and with D3 chose the arrangement, and but for magnetic metals and some other magnets set the film's thinning and inner displacements and each slab's far face, which DFT holds as they are. r²SCAN+rVV10 in our DFT code (PAW, 480 eV, dipole correction) relaxed up to 6 Å on each side of the interface, and the same atoms of each slab alone, for up to three pairs of endings. The values are those of the pair with the highest work of separation less the cost of its two cuts, which is the potential's less what the bare slabs gain in DFT. Band edges are those of the unstrained bulk crystals in HSE06, plus any spin–orbit shift from r²SCAN in VASP, lined up by the atoms' potentials in each slab's middle, and followed to the interface along any field there.", "check_against_measurements": {"summary": "The valence offsets were compared with published measurements on 103 pairs, whatever face was measured, and the conduction offsets on 40, many of them derived from measured gaps. They were 0.91 and 0.93 eV off (root mean square). Half of the valence offsets were within 0.38 eV, but 19 missed by over 1 eV, and the worst by 3.9 eV. Sorted afterwards, those with a face that is said to be made neutral by a partly filled plane, or with a warning of a field, did no better than predicting no change, and those with a gap of over 6 eV were about 1.2 eV off. The work and the dipole are unchecked. About a fifth of the library was added after this comparison: most of its magnets, ordered alloys and semimetals, every crystal of over 24 atoms, and those with Pr, Nd or a noble gas.", "properties": {"valence offset": {"bar": "missed, with a mean error in a change of 0.92 eV, against a bar of 0.35 and 1.76 for predicting no change", "least_change_taken_as_resolved": "0.95 eV"}, "conduction offset": {"bar": "missed, with a mean error in a change of 0.70 eV, against a bar of 0.35 and 1.42 for predicting no change", "least_change_taken_as_resolved": "0.95 eV"}}}, "known_limit": "Our DFT code often warns that a k-mesh, which is shifted off Γ, lacks the crystal's symmetry. For 107 bulk crystals with that warning, the HSE06 gaps were within 0.1 eV of VASP's. Its effect on the slabs is untested.", "warnings": ["Nothing tests how far the two crystals would react in time, or whether this interface could be grown. Other faces, endings or oxygen contents can give very different values."], "substrate": {"formula": "MgPSe3", "space_group": "R-3", "lattice_lengths_A": [6.392, 6.392, 20.19], "face": "(0001)", "cells_in_the_ending": 1, "outer_planes_before_relaxing": "Se₃, P at 0.6 Å, Mg₂ at 1.7 Å, P at 2.8 Å", "on_the_relaxed_bare_face": "each element's outermost atom lies at a depth of 0.0 Å for Se, 0.6 Å for P and 1.7 Å for Mg", "hse06_gap_eV": 3.0, "r2scan_rvv10_gap_without_spin_orbit_coupling_eV": 2.45, "spin_orbit_coupling_included": true, "bare_ionisation_energy_eV": 6.6, "bare_electron_affinity_eV": 3.59}, "film": {"formula": "ZnF2", "space_group": "P4_2/mnm", "lattice_lengths_A": [4.683, 4.683, 3.132], "face": "(101)", "cells_in_the_ending": 1, "outer_planes_before_relaxing": "F₂, Zn₂ at 0.8 Å, F₂ at 1.6 Å, F₂ at 2.6 Å", "on_the_relaxed_bare_face": "each element's outermost atom lies at a depth of 0.0 Å for F and 0.8 Å for Zn", "note": "The lattice lengths are the unstrained crystal's, and the bare levels the strained film's.", "hse06_gap_eV": 6.15, "r2scan_rvv10_gap_without_spin_orbit_coupling_eV": 4.2, "spin_orbit_coupling_included": true, "bare_ionisation_energy_eV": 9.81, "bare_electron_affinity_eV": 3.66}, "fit": "4 cells of ZnF₂(101) on 3 of MgPSe₃(0001), with [1-2-1] along [10-10], in 106.1 Å² and 258 atoms; the film is strained by +2.4% and −1.8% in the plane and −0.3% along its normal", "values": {"valence_offset_eV": -3.05, "conduction_offset_eV": 0.1, "work_of_separation_J_per_m2": 0.26, "shortest_distance_across_A": 2.9, "interface_dipole_eV": 0.16, "alignment": "between types I and II, as the two conduction edges are nearly level"}, "standard_errors": {}, "definitions": {"valence_offset_eV": "The film's valence edge less the substrate's.", "conduction_offset_eV": "The film's conduction edge less the substrate's.", "work_of_separation_J_per_m2": "The energy to part the interface into two relaxed slabs, with the film still strained.", "shortest_distance_across_A": "The shortest distance between an atom of the substrate and one of the film.", "interface_dipole_eV": "How far joining raises the film's levels against the substrate's, from where a common vacuum level puts them."}, "search": ["the learned potential PET-MAD, with D3's dispersion, relaxed 32 placings, and has a work of separation of 0.30 J/m² for this one", "MgPSe₃ ends, before relaxing and in one cell of its face, in Se₃, P at 0.6 Å, Mg₂ at 1.7 Å, P at 2.8 Å", "ZnF₂ ends, before relaxing and in one cell of its face, in F₂, Zn₂ at 0.8 Å, F₂ at 1.6 Å, F₂ at 2.6 Å"], "other_endings": [], "bonding": "shortest distance across 2.90 Å (F–Se, the film's atom first); contacts within 1.17 times their covalent radii and 0.7 Å of both atoms' shortest: none", "structure": {"cell_A": [[0.0, 11.071, 0.0], [-9.588, -5.535, 0.0], [0.0, 0.0, 50.4]], "symbols": "Se Se Se P Mg Mg P Se Se Se Se Se Se P Mg Mg P Se Se Se Se Se Se P Mg Mg P Se Se Se Se Se Se P Mg Mg P Se Se Se Se Se Se P Mg Mg P Se Se Se Se Se Se P Mg Mg P Se Se Se Se Se Se P Mg Mg P Se Se Se Se Se Se P Mg Mg P Se Se Se Se Se Se P Mg Mg P Se Se Se F F Zn Zn F F F F Zn Zn F F F F Zn Zn F F F F Zn Zn F F F F Zn Zn F F F F Zn Zn F F F F Zn Zn F F F F Zn Zn F F F F Zn Zn F F F F Zn Zn F F F F Zn Zn F F F F Zn Zn F F F F Zn Zn F F F F Zn Zn F F F F Zn Zn F F F F Zn Zn F F F F Zn Zn F F F F Zn Zn F F F F Zn Zn F F F F Zn Zn F F F F Zn Zn F F F F Zn Zn F F F F Zn Zn F F F F Zn Zn F F F F Zn Zn F F F F Zn Zn F F F F Zn Zn F F F F Zn Zn F F", "substrate_atoms": 90, "positions_from_the_learned_potential_A": [[-2.15, 3.67, 6.99], [-2.14, 0.02, 6.99], [-5.31, 1.84, 6.98], [-3.2, 1.84, 7.59], [-6.4, 3.69, 8.69], [-6.4, 0.0, 8.71], [-3.2, 1.85, 9.8], [-4.24, 0.02, 10.41], [-4.26, 3.67, 10.41], [-1.09, 1.86, 10.41], [-5.36, 1.84, 13.69], [-8.51, 3.72, 13.69], [-5.3, 5.51, 13.69], [-6.39, 0.0, 14.3], [-3.2, 1.85, 15.38], [-6.39, 3.69, 15.43], [-3.2, 5.54, 16.51], [-4.23, 3.7, 17.12], [-1.07, 1.82, 17.12], [-4.28, 0.02, 17.12], [-5.32, 5.49, 20.36], [-5.32, 1.84, 20.45], [-8.49, 3.65, 20.37], [-6.38, 3.68, 21.0], [-3.19, 5.55, 22.11], [-3.21, 1.85, 22.2], [-6.42, 3.73, 23.21], [-7.46, 1.93, 23.89], [-7.48, 5.58, 23.69], [-4.32, 3.73, 23.87], [-5.34, -1.86, 6.99], [-5.34, 5.55, 6.99], [-8.5, -3.7, 6.98], [-6.39, 7.38, 7.59], [-0.0, 3.69, 8.69], [-0.0, 0.0, 8.71], [-6.39, -3.69, 9.8], [-7.44, 5.55, 10.41], [-7.46, -1.87, 10.41], [-4.28, 7.39, 10.41], [-8.55, -3.7, 13.69], [-2.12, 3.72, 13.69], [-8.5, -0.02, 13.69], [-9.59, -5.54, 14.3], [-6.39, 7.38, 15.38], [-9.59, -1.85, 15.43], [-6.39, -0.0, 16.51], [-7.43, -1.84, 17.12], [-4.27, 7.35, 17.12], [-7.48, 5.56, 17.12], [-8.54, -0.01, 20.46], [-8.55, -3.64, 20.38], [-2.12, 3.68, 20.47], [-0.0, 3.7, 21.07], [-6.39, 0.01, 22.19], [-6.38, -3.68, 22.03], [-9.56, -1.86, 23.3], [-1.03, 1.82, 23.84], [-1.04, 5.52, 23.87], [-7.44, -1.89, 23.83], [-8.54, 3.67, 6.99], [-8.53, 0.02, 6.99], [-2.11, 7.37, 6.98], [-0.0, 7.38, 7.59], [-3.2, -1.84, 8.69], [-3.2, 5.54, 8.71], [-0.0, 7.38, 9.8], [-1.05, 5.55, 10.41], [-1.06, 9.2, 10.41], [-7.48, 1.86, 10.41], [-2.16, 7.37, 13.69], [-5.32, -1.82, 13.69], [-2.11, -0.02, 13.69], [-3.2, 5.54, 14.3], [-0.0, 7.38, 15.38], [-3.2, -1.85, 15.43], [-0.0, 11.07, 16.51], [-1.04, 9.23, 17.12], [-7.47, 1.82, 17.12], [-1.09, 5.56, 17.12], [-2.17, 0.02, 20.36], [-2.12, 7.4, 20.35], [-5.32, -1.82, 20.35], [-3.2, -1.84, 20.92], [-0.01, 11.06, 22.04], [-9.58, 1.85, 22.14], [-3.19, 9.21, 23.11], [-4.25, 7.4, 23.72], [-4.23, -0.08, 23.84], [-1.11, 9.24, 23.74], [-3.46, -0.99, 43.41], [-1.33, 0.84, 43.42], [-5.17, -0.46, 42.64], [-1.72, -0.91, 42.64], [-9.33, 4.54, 42.0], [-1.86, 8.22, 42.0], [-1.97, -0.17, 40.8], [-4.66, -1.04, 40.8], [-3.69, 0.6, 40.12], [-0.07, 10.92, 40.12], [-3.0, 8.22, 39.35], [-0.32, 9.1, 39.35], [-0.47, 0.73, 38.3], [-3.15, -0.19, 38.3], [-2.19, 1.43, 37.52], [-3.39, 9.04, 37.52], [-1.52, 9.05, 36.74], [-3.63, 7.19, 36.74], [-3.78, -1.19, 35.7], [-1.66, 0.67, 35.7], [-5.5, -0.49, 34.92], [-1.91, 9.89, 34.92], [-0.04, 9.9, 34.15], [-2.15, 8.05, 34.15], [-2.3, -0.33, 33.11], [-4.98, -1.24, 33.11], [-4.02, 0.37, 32.33], [-0.43, 10.75, 32.33], [-3.35, 7.99, 31.55], [-0.67, 8.9, 31.55], [-0.82, 0.5, 30.48], [-3.5, -0.37, 30.48], [-2.51, 1.22, 29.73], [-3.74, 8.88, 29.73], [-1.84, 8.88, 29.04], [-8.73, 4.21, 29.08], [-4.07, -1.35, 27.81], [-1.97, 0.51, 27.82], [-1.01, 2.22, 27.17], [-2.07, 9.64, 27.21], [-0.28, 9.76, 26.5], [-2.46, 7.9, 26.41], [-8.26, -3.76, 43.41], [-6.12, -1.93, 43.42], [-0.38, 2.31, 42.64], [-6.51, -3.67, 42.64], [-4.54, 7.31, 42.0], [-6.66, 5.45, 42.0], [-6.76, -2.93, 40.8], [-9.45, -3.81, 40.8], [-8.49, -2.17, 40.12], [-4.86, 8.15, 40.12], [-7.8, 5.45, 39.35], [-5.11, 6.33, 39.35], [-5.26, -2.04, 38.3], [-7.94, -2.95, 38.3], [-6.99, -1.34, 37.52], [-8.18, 6.27, 37.52], [-6.31, 6.28, 36.74], [-8.43, 4.42, 36.74], [-8.57, -3.95, 35.7], [-6.46, -2.1, 35.7], [-0.71, 2.28, 34.92], [-6.7, 7.13, 34.92], [-4.83, 7.13, 34.15], [-6.95, 5.28, 34.15], [-7.09, -3.1, 33.11], [-0.18, 1.52, 33.11], [-8.82, -2.4, 32.33], [-5.22, 7.98, 32.33], [-8.14, 5.22, 31.55], [-5.47, 6.14, 31.55], [-5.61, -2.27, 30.48], [-8.31, -3.14, 30.48], [-7.31, -1.56, 29.73], [-8.53, 6.09, 29.74], [-6.63, 6.16, 29.09], [-3.94, 7.0, 29.04], [-8.86, -4.15, 27.82], [-6.76, -2.25, 27.83], [-5.82, -0.5, 27.2], [-6.89, 6.87, 27.24], [-5.14, 6.94, 26.47], [-7.16, 5.04, 26.58], [-1.07, 5.93, 43.41], [-8.52, 2.23, 43.42], [-2.78, 6.46, 42.64], [-8.91, 0.48, 42.64], [-6.93, 0.39, 42.0], [-9.05, -1.47, 42.0], [-9.16, 1.22, 40.8], [-2.26, 5.88, 40.8], [-1.3, 7.52, 40.12], [-7.26, 1.23, 40.12], [-0.61, 4.07, 39.35], [-7.51, -0.59, 39.35], [-7.66, 2.11, 38.3], [-0.75, 6.73, 38.3], [-9.38, 2.81, 37.52], [-0.99, 4.89, 37.52], [-8.71, -0.64, 36.74], [-1.24, 3.04, 36.74], [-1.38, 5.73, 35.7], [-8.86, 2.05, 35.7], [-3.11, 6.43, 34.92], [-9.1, 0.21, 34.92], [-7.23, 0.22, 34.15], [-9.34, -1.64, 34.15], [-9.49, 1.05, 33.11], [-2.58, 5.68, 33.11], [-1.63, 7.29, 32.33], [-7.62, 1.06, 32.33], [-0.95, 3.84, 31.55], [-7.86, -0.78, 31.55], [-8.0, 1.87, 30.49], [-1.11, 6.53, 30.49], [-0.12, 8.12, 29.75], [-1.34, 4.7, 29.73], [-9.03, -0.81, 29.02], [-6.34, 0.07, 29.04], [-1.68, 5.54, 27.81], [-9.17, 1.87, 27.84], [-8.18, 3.58, 27.25], [-9.3, -0.06, 27.18], [-7.54, 0.04, 26.42], [-0.05, 3.71, 26.4], [-5.86, 3.16, 43.41], [-3.73, 4.99, 43.42], [-7.57, 3.7, 42.64], [-4.11, 3.24, 42.64], [-2.14, 3.16, 42.0], [-4.26, 1.3, 42.0], [-4.36, 3.99, 40.8], [-7.06, 3.11, 40.8], [-6.09, 4.75, 40.12], [-2.46, 4.0, 40.12], [-5.4, 1.3, 39.35], [-2.71, 2.18, 39.35], [-2.86, 4.88, 38.3], [-5.54, 3.96, 38.3], [-4.59, 5.58, 37.52], [-5.79, 2.12, 37.52], [-3.92, 2.13, 36.74], [-6.03, 0.27, 36.74], [-6.18, 2.97, 35.7], [-4.06, 4.82, 35.7], [-7.9, 3.67, 34.92], [-4.31, 2.97, 34.92], [-2.43, 2.98, 34.15], [-4.55, 1.13, 34.15], [-4.69, 3.82, 33.11], [-7.37, 2.91, 33.11], [-6.42, 4.52, 32.33], [-2.82, 3.83, 32.33], [-5.75, 1.07, 31.55], [-3.07, 1.98, 31.55], [-3.2, 4.64, 30.48], [-5.89, 3.78, 30.49], [-4.91, 5.37, 29.74], [-6.12, 1.94, 29.75], [-4.22, 1.97, 29.03], [-1.53, 2.84, 29.01], [-6.46, 2.74, 27.88], [-4.35, 4.67, 27.85], [-3.41, 6.41, 27.21], [-4.49, 2.76, 27.2], [-2.73, 2.82, 26.42], [-4.94, 1.03, 26.42]], "relaxed_positions_A": [[-2.15, 3.67, 6.99], [-2.14, 0.02, 6.99], [-5.31, 1.84, 6.98], [-3.2, 1.84, 7.59], [-6.4, 3.69, 8.69], [-6.4, 0.0, 8.71], [-3.2, 1.85, 9.8], [-4.24, 0.02, 10.41], [-4.26, 3.67, 10.41], [-1.09, 1.86, 10.41], [-5.36, 1.84, 13.69], [-8.51, 3.72, 13.69], [-5.3, 5.51, 13.69], [-6.39, 0.0, 14.3], [-3.2, 1.85, 15.38], [-6.39, 3.69, 15.43], [-3.2, 5.54, 16.51], [-4.23, 3.7, 17.12], [-1.07, 1.82, 17.12], [-4.28, 0.02, 17.12], [-5.32, 5.49, 20.38], [-5.31, 1.84, 20.48], [-8.48, 3.64, 20.38], [-6.38, 3.68, 21.02], [-3.18, 5.55, 22.12], [-3.21, 1.84, 22.23], [-6.42, 3.74, 23.24], [-7.46, 1.93, 23.91], [-7.49, 5.58, 23.72], [-4.33, 3.73, 23.92], [-5.34, -1.86, 6.99], [-5.34, 5.55, 6.99], [-8.5, -3.7, 6.98], [-6.39, 7.38, 7.59], [-0.0, 3.69, 8.69], [-0.0, 0.0, 8.71], [-6.39, -3.69, 9.8], [-7.44, 5.55, 10.41], [-7.46, -1.87, 10.41], [-4.28, 7.39, 10.41], [-8.55, -3.7, 13.69], [-2.12, 3.72, 13.69], [-8.5, -0.02, 13.69], [-9.59, -5.54, 14.3], [-6.39, 7.38, 15.38], [-9.59, -1.85, 15.43], [-6.39, 0.0, 16.51], [-7.43, -1.84, 17.12], [-4.27, 7.35, 17.12], [-7.48, 5.56, 17.12], [-8.54, -0.01, 20.48], [-8.55, -3.64, 20.4], [-2.12, 3.68, 20.5], [-0.0, 3.69, 21.1], [-6.39, 0.0, 22.19], [-6.38, -3.69, 22.04], [-9.56, -1.86, 23.33], [-1.02, 1.82, 23.88], [-1.03, 5.52, 23.91], [-7.43, -1.89, 23.85], [-8.54, 3.67, 6.99], [-8.53, 0.02, 6.99], [-2.11, 7.37, 6.98], [-0.0, 7.38, 7.59], [-3.2, -1.84, 8.69], [-3.2, 5.54, 8.71], [-0.0, 7.38, 9.8], [-1.05, 5.55, 10.41], [-1.06, 9.2, 10.41], [-7.48, 1.86, 10.41], [-2.16, 7.37, 13.69], [-5.32, -1.82, 13.69], [-2.11, -0.02, 13.69], [-3.2, 5.54, 14.3], [0.0, 7.38, 15.38], [-3.2, -1.85, 15.43], [0.0, 11.07, 16.51], [-1.04, 9.23, 17.12], [-7.47, 1.82, 17.12], [-1.09, 5.56, 17.12], [-2.18, 0.03, 20.38], [-2.12, 7.41, 20.36], [-5.32, -1.82, 20.36], [-3.2, -1.83, 20.94], [-0.01, 11.06, 22.04], [-9.59, 1.85, 22.15], [-3.19, 9.2, 23.14], [-4.25, 7.39, 23.74], [-4.23, -0.08, 23.87], [-1.1, 9.24, 23.76], [-3.46, -0.99, 43.4], [-1.33, 0.84, 43.41], [-5.17, -0.46, 42.63], [-1.71, -0.91, 42.63], [-9.33, 4.54, 41.99], [-1.86, 8.22, 41.99], [-1.97, -0.17, 40.79], [-4.66, -1.04, 40.79], [-3.69, 0.6, 40.11], [-0.07, 10.92, 40.11], [-3.0, 8.22, 39.34], [-0.31, 9.09, 39.34], [-0.47, 0.73, 38.29], [-3.14, -0.19, 38.29], [-2.19, 1.43, 37.51], [-3.39, 9.04, 37.51], [-1.52, 9.05, 36.73], [-3.63, 7.19, 36.73], [-3.78, -1.19, 35.69], [-1.66, 0.67, 35.69], [-5.5, -0.49, 34.91], [-1.91, 9.89, 34.91], [-0.04, 9.9, 34.14], [-2.15, 8.05, 34.14], [-2.3, -0.33, 33.1], [-4.98, -1.24, 33.1], [-4.02, 0.37, 32.32], [-0.43, 10.75, 32.32], [-3.35, 7.99, 31.54], [-0.67, 8.9, 31.54], [-0.83, 0.5, 30.48], [-3.5, -0.37, 30.48], [-2.52, 1.22, 29.71], [-3.75, 8.88, 29.72], [-1.85, 8.88, 29.04], [-8.73, 4.21, 29.08], [-4.08, -1.36, 27.82], [-1.98, 0.5, 27.81], [-1.02, 2.22, 27.15], [-2.07, 9.64, 27.21], [-0.27, 9.78, 26.53], [-2.44, 7.9, 26.44], [-8.26, -3.76, 43.4], [-6.12, -1.93, 43.41], [-0.38, 2.31, 42.63], [-6.51, -3.68, 42.63], [-4.54, 7.31, 41.99], [-6.66, 5.45, 41.99], [-6.76, -2.93, 40.79], [-9.45, -3.81, 40.79], [-8.49, -2.17, 40.11], [-4.86, 8.15, 40.11], [-7.8, 5.45, 39.34], [-5.11, 6.33, 39.34], [-5.26, -2.04, 38.29], [-7.94, -2.96, 38.29], [-6.98, -1.34, 37.51], [-8.18, 6.27, 37.51], [-6.31, 6.28, 36.73], [-8.43, 4.42, 36.73], [-8.57, -3.95, 35.69], [-6.46, -2.1, 35.69], [-0.71, 2.28, 34.91], [-6.7, 7.12, 34.91], [-4.83, 7.13, 34.14], [-6.95, 5.28, 34.14], [-7.09, -3.1, 33.1], [-0.18, 1.52, 33.1], [-8.82, -2.4, 32.32], [-5.22, 7.98, 32.32], [-8.14, 5.22, 31.54], [-5.46, 6.13, 31.54], [-5.61, -2.27, 30.49], [-8.31, -3.15, 30.48], [-7.32, -1.57, 29.72], [-8.55, 6.09, 29.72], [-6.64, 6.16, 29.1], [-3.93, 7.0, 29.05], [-8.87, -4.16, 27.82], [-6.76, -2.26, 27.83], [-5.82, -0.5, 27.2], [-6.89, 6.87, 27.24], [-5.13, 6.96, 26.5], [-7.14, 5.04, 26.6], [-1.07, 5.93, 43.4], [-8.52, 2.23, 43.41], [-2.77, 6.46, 42.63], [-8.9, 0.48, 42.63], [-6.93, 0.39, 41.99], [-9.05, -1.47, 41.99], [-9.16, 1.22, 40.79], [-2.26, 5.87, 40.79], [-1.3, 7.51, 40.11], [-7.26, 1.23, 40.11], [-0.61, 4.06, 39.34], [-7.5, -0.59, 39.34], [-7.66, 2.11, 38.29], [-0.75, 6.73, 38.29], [-9.38, 2.81, 37.51], [-0.99, 4.89, 37.51], [-8.71, -0.64, 36.73], [-1.24, 3.04, 36.73], [-1.38, 5.73, 35.69], [-8.85, 2.05, 35.69], [-3.11, 6.43, 34.91], [-9.1, 0.21, 34.91], [-7.23, 0.21, 34.14], [-9.34, -1.64, 34.14], [-9.49, 1.05, 33.1], [-2.58, 5.68, 33.1], [-1.62, 7.29, 32.32], [-7.62, 1.06, 32.32], [-0.95, 3.84, 31.54], [-7.86, -0.78, 31.54], [-8.0, 1.87, 30.49], [-1.11, 6.53, 30.49], [-0.12, 8.11, 29.73], [-1.34, 4.7, 29.71], [-9.04, -0.8, 29.02], [-6.33, 0.06, 29.05], [-1.68, 5.54, 27.82], [-9.18, 1.87, 27.84], [-8.18, 3.59, 27.25], [-9.3, -0.05, 27.17], [-7.53, 0.05, 26.45], [-0.03, 3.7, 26.43], [-5.86, 3.16, 43.4], [-3.73, 4.99, 43.41], [-7.57, 3.7, 42.63], [-4.11, 3.24, 42.63], [-2.14, 3.16, 41.99], [-4.26, 1.3, 41.99], [-4.36, 3.98, 40.79], [-7.06, 3.11, 40.79], [-6.09, 4.75, 40.11], [-2.46, 4.0, 40.11], [-5.4, 1.3, 39.34], [-2.71, 2.18, 39.34], [-2.86, 4.88, 38.29], [-5.54, 3.96, 38.29], [-4.59, 5.58, 37.51], [-5.79, 2.12, 37.51], [-3.91, 2.13, 36.73], [-6.03, 0.27, 36.73], [-6.17, 2.96, 35.69], [-4.06, 4.82, 35.69], [-7.9, 3.67, 34.91], [-4.3, 2.97, 34.91], [-2.43, 2.98, 34.14], [-4.55, 1.13, 34.14], [-4.69, 3.82, 33.1], [-7.37, 2.91, 33.1], [-6.42, 4.52, 32.32], [-2.82, 3.83, 32.32], [-5.75, 1.07, 31.54], [-3.07, 1.98, 31.54], [-3.21, 4.65, 30.48], [-5.89, 3.77, 30.5], [-4.91, 5.36, 29.73], [-6.13, 1.94, 29.73], [-4.23, 1.98, 29.03], [-1.52, 2.83, 29.01], [-6.47, 2.74, 27.88], [-4.36, 4.67, 27.86], [-3.4, 6.42, 27.21], [-4.5, 2.77, 27.19], [-2.72, 2.84, 26.45], [-4.92, 1.03, 26.45]], "largest_force_eV_per_A": 0.065}, "run_times": ["structure search with the learned potential PET-MAD and D3 (258 atoms): 779 s on 16 vCPUs (AMD EPYC).", "r²SCAN+rVV10 potentials and edges of a bulk crystal in our DFT code, 2 runs (6 to 10 atoms): 5 to 7 s each on 16 vCPUs (AMD EPYC).", "HSE06 band edges of a bulk crystal in our DFT code, 2 runs (6 to 10 atoms): 7 to 19 s each on 16 vCPUs (AMD EPYC, Intel Xeon).", "r²SCAN+rVV10 relaxation of a slab in our DFT code, 3 runs (90 to 258 atoms): 90 to 940 s each on 16 vCPUs (Intel Xeon).", "r²SCAN+rVV10 single point of a slab in our DFT code, 3 runs (90 to 258 atoms): 72 to 418 s each on 16 vCPUs (Intel Xeon)."]}